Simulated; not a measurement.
{"material": "P-6m2 WN(0001) on P6₃mc CdSe(10-10)", "family": "metals on semiconductors and insulators", "design": {"substrate": "CdSe", "film": "WN", "fit": 1}, "method": "One abrupt interface between two stoichiometric slabs in vacuum, at 0 K, with the film strained to the substrate. Indices are on the axes of each space group's standard setting. Each crystal was relaxed beforehand in r²SCAN+rVV10 in VASP. The learned potential PET-MAD ranked its faces and endings, and with D3 chose the arrangement, and but for magnetic metals and some other magnets set the film's thinning and inner displacements and each slab's far face, which DFT holds as they are. r²SCAN+rVV10 in our DFT code (PAW, 480 eV, dipole correction) relaxed up to 6 Å on each side of the interface, and the same atoms of each slab alone, for up to three pairs of endings. The values are those of the pair with the highest work of separation less the cost of its two cuts, which is the potential's less what the bare slabs gain in DFT. Band edges are those of the unstrained bulk crystals in HSE06, plus any spin–orbit shift from r²SCAN in VASP, lined up by the atoms' potentials in each slab's middle, and followed to the interface along any field there.", "check_against_measurements": {"summary": "The barriers were compared with published measurements on 249 pairs, whatever face was measured and with a pair's two barriers related by its measured gap, and were 0.45 eV off for electrons and 0.53 for holes (root mean square), with the largest misses on wide gaps. Their differences between two substrates under one metal beat predicting none, though for electrons only narrowly without the gaps of over 5 eV, but those between two metals on one substrate didn't: they were 0.44 eV off against 0.38, though 70% of those measured at 0.2 eV or more had the right sign. The works were compared with those of 62 pairs, mostly from liquid drops on ceramics or glass and then raised by 28% (the median by which the solid metals' calculated surface energies exceed their liquids' measured surface tensions), and were 0.76 J/m² too high on average, most of all on nitrides, SiC and diamond, and their differences were worse than predicting none (1.04 against 0.54 J/m²). The dipole is unchecked. Where two metals' barriers were calculated to differ by 0.65 eV or more, the measured difference was typically a third of that, so a ranking of metals is the calculation's, and may not hold in real contacts. The 25 electron barriers that were calculated at 0.6 eV or less, with 1.5 eV or more for holes, were 0.5 eV too low on average. About a fifth of the library was added after this comparison: most of its magnets, ordered alloys and semimetals, every crystal of over 24 atoms, and those with Pr, Nd or a noble gas. Eleven electron barriers with those metals, seven of them Cr's, were then 0.77 eV off, or 0.43 without Cr on BN, which was 2.2 eV too low. Three more were stopped unfinished.", "properties": {"electron barrier": {"bar": "missed, with an error in a change of substrate of 0.63 eV, against a bar of 0.40 and 1.31 for predicting no change", "least_change_taken_as_resolved": "0.65 eV"}, "hole barrier": {"bar": "missed, with an error in a change of substrate of 0.80 eV, against a bar of 0.40 and 1.71 for predicting no change", "least_change_taken_as_resolved": "0.8 eV"}}, "failed": {"a barrier's change between two metals on one substrate": "an error of 0.44 eV, against a bar of 0.40 and 0.38 for predicting no change", "work of separation": "an error in a change of 1.04 J/m², against a bar of 0.45 and 0.54 for predicting no change"}}, "known_limit": "Against measurements of liquid metals on crystals with a gap, this method's works of separation did worse than predicting no change. They are those of ideal, clean faces, and can be many times the measured ones, above all on diamond, SiC and nitrides.", "warnings": ["Nothing tests how far the two crystals would react in time, or whether this interface could be grown. Other faces, endings or oxygen contents can give very different values."], "caution": "Some of these results are doubtful; see the notes after them.", "substrate": {"formula": "CdSe", "space_group": "P6_3mc", "lattice_lengths_A": [4.328, 4.328, 7.049], "face": "(10-10)", "cells_in_the_ending": 1, "outer_planes_before_relaxing": "CdSe, CdSe at 1.2 Å", "on_the_relaxed_bare_face": "each element's outermost atom lies at a depth of 0.0 Å for Se and 0.8 Å for Cd", "hse06_gap_eV": 1.46, "r2scan_rvv10_gap_without_spin_orbit_coupling_eV": 1.08, "spin_orbit_coupling_included": true, "bare_ionisation_energy_eV": 6.22, "bare_electron_affinity_eV": 4.77}, "film": {"formula": "WN", "space_group": "P-6m2", "lattice_lengths_A": [2.845, 2.845, 2.888], "face": "(0001)", "cells_in_the_ending": 1, "outer_planes_before_relaxing": "W, N at 1.4 Å, W at 2.9 Å", "on_the_relaxed_bare_face": "each element's outermost atom lies at a depth of 0.0 Å for W and 1.5 Å for N", "note": "The lattice lengths are the unstrained crystal's, and the bare levels the strained film's.", "bare_work_function_eV": 5.35}, "fit": "9 cells of WN(0001) on 2 of CdSe(10-10), with [1-210] along [1-21-3], in 61.0 Å² and 120 atoms; the film is strained by +1.4% and −4.6% in the plane and +1.3% along its normal", "values": {"electron_barrier_eV": 0.17, "hole_barrier_eV": 1.29, "work_of_separation_J_per_m2": 1.97, "shortest_distance_across_A": 2.55, "interface_dipole_eV": 0.41}, "standard_errors": {"electron_barrier_eV": 0.2, "hole_barrier_eV": 0.2, "interface_dipole_eV": 0.2}, "definitions": {"electron_barrier_eV": "The substrate's conduction edge less the Fermi level.", "hole_barrier_eV": "The Fermi level less the substrate's valence edge.", "work_of_separation_J_per_m2": "The energy to part the interface into two relaxed slabs, with the film still strained.", "shortest_distance_across_A": "The shortest distance between an atom of the substrate and one of the film.", "interface_dipole_eV": "How far joining raises the film's levels against the substrate's, from where a common vacuum level puts them.", "standard_errors": "Rough allowances for tied endings, a field in a slab, charge in r²SCAN's bands or a semimetal's gap on the k-mesh. They aren't statistical, and leave out the method's own error."}, "search": ["the learned potential PET-MAD, with D3's dispersion, relaxed 32 placings of 2 pairs of endings, and has a work of separation of 1.82 J/m² for this one", "CdSe ends, before relaxing and in one cell of its face, in CdSe, CdSe at 1.2 Å", "WN ends, before relaxing and in one cell of its face, in W, N at 1.4 Å, W at 2.9 Å"], "other_endings": ["in the same DFT with WN ending in N, W at 1.4 Å, N at 2.9 Å, which ranks 0.76 J/m² behind: electron barrier 0.53 eV, hole barrier 0.93 eV, dipole +1.89 eV and work of separation 1.22 J/m², with a bare work function of 7.19 eV for WN and N–Se nearest across (its joined cell's furthest atom, of Cd, moved 0.79 Å)"], "bonding": "shortest distance across 2.55 Å (W–Se, the film's atom first); contacts within 1.17 times their covalent radii and 0.7 Å of both atoms' shortest: W–Se 9.8 per nm² at 2.55–2.62 Å, W–Cd 14.7 per nm² at 2.80–3.43 Å", "structure": {"cell_A": [[4.328, 7.049, 0.0], [-4.328, 7.049, 0.0], [0.0, 0.0, 46.08]], "symbols": "Cd Se Cd Se Cd Se Cd Se Cd Se Cd Se Cd Se Cd Se Cd Se Cd Se Cd Se Cd Se Cd Se Cd Se Cd Se Cd Se Cd Se Cd Se Cd Se Cd Se Cd Se Cd Se Cd Se Cd Se N W N W N W N W N W N W N W N W N W N W N W N W N W N W N W N W N W N W N W N W N W N W N W N W N W N W N W N W N W N W N W N W N W N W N W N W", "substrate_atoms": 48, "positions_from_the_learned_potential_A": [[2.17, 6.54, 7.59], [2.16, 4.15, 6.76], [0.0, 3.52, 8.11], [0.0, 0.8, 8.23], [0.0, 14.05, 10.75], [-0.0, 11.4, 10.66], [-2.16, 10.57, 11.94], [-2.16, 7.92, 11.94], [2.16, 7.05, 14.44], [2.16, 4.39, 14.44], [0.0, 3.52, 15.69], [0.0, 0.87, 15.69], [-0.0, 14.1, 18.19], [-0.0, 11.44, 18.19], [-2.16, 10.57, 19.43], [-2.16, 7.92, 19.43], [2.16, 7.05, 21.93], [2.16, 4.39, 21.93], [-0.01, 3.19, 22.91], [-0.01, 0.65, 23.39], [0.01, 13.6, 27.01], [0.36, 11.46, 25.54], [-1.82, 10.92, 26.97], [-1.68, 7.89, 27.41], [-2.16, 6.54, 7.59], [-2.16, 4.15, 6.76], [0.0, 10.57, 8.11], [0.0, 7.85, 8.23], [0.0, 7.0, 10.75], [-0.0, 4.35, 10.66], [2.16, 10.57, 11.94], [2.16, 7.92, 11.94], [-2.16, 7.05, 14.44], [-2.16, 4.39, 14.44], [0.0, 10.57, 15.69], [0.0, 7.92, 15.69], [-0.0, 7.05, 18.19], [-0.0, 4.39, 18.19], [2.16, 10.57, 19.43], [2.16, 7.92, 19.43], [-2.16, 7.05, 21.93], [-2.16, 4.39, 21.93], [-0.01, 10.65, 23.1], [-0.01, 7.97, 23.2], [0.04, 6.63, 25.37], [0.32, 4.1, 25.45], [-1.79, 3.63, 26.97], [1.56, 7.88, 27.42], [-0.07, 4.05, 39.32], [-1.51, 4.79, 38.18], [-0.07, 4.0, 36.65], [-1.51, 4.75, 35.26], [-0.07, 3.99, 33.81], [-1.52, 4.77, 32.38], [-0.07, 4.01, 31.0], [-1.47, 4.76, 29.57], [-2.95, 8.75, 39.32], [-0.07, 2.44, 38.18], [-2.96, 8.7, 36.65], [-0.07, 2.4, 35.26], [-2.95, 8.69, 33.82], [-0.07, 2.4, 32.36], [-2.93, 8.69, 30.97], [-0.05, 2.43, 29.55], [-1.51, 6.4, 39.32], [-2.95, 7.14, 38.18], [-1.51, 6.35, 36.65], [-2.96, 7.1, 35.26], [-1.51, 6.34, 33.83], [-2.95, 7.11, 32.38], [-1.52, 6.36, 30.98], [-2.95, 7.11, 29.49], [1.38, 6.4, 39.32], [-0.07, 7.14, 38.18], [1.37, 6.35, 36.65], [-0.07, 7.1, 35.26], [1.37, 6.34, 33.82], [-0.06, 7.12, 32.32], [1.39, 6.36, 30.96], [-0.06, 7.12, 29.25], [-1.51, 11.1, 39.32], [1.38, 4.79, 38.18], [-1.51, 11.04, 36.65], [1.37, 4.75, 35.26], [-1.51, 11.04, 33.81], [1.39, 4.77, 32.36], [-1.5, 11.02, 30.97], [1.35, 4.74, 29.55], [-0.07, 8.75, 39.32], [-1.51, 9.49, 38.18], [-0.07, 8.7, 36.65], [-1.51, 9.45, 35.26], [-0.07, 8.68, 33.81], [-1.49, 9.44, 32.37], [-0.06, 8.68, 30.88], [-1.53, 9.45, 29.45], [2.82, 8.75, 39.32], [1.38, 9.49, 38.18], [2.82, 8.7, 36.65], [1.37, 9.45, 35.26], [2.82, 8.69, 33.81], [1.36, 9.44, 32.36], [2.81, 8.69, 30.96], [1.41, 9.47, 29.44], [-0.07, 13.45, 39.32], [2.82, 7.14, 38.18], [-0.07, 13.39, 36.65], [2.81, 7.1, 35.26], [-0.07, 13.38, 33.82], [2.82, 7.11, 32.37], [-0.06, 13.41, 30.98], [2.84, 7.1, 29.47], [1.38, 11.1, 39.32], [-0.07, 11.84, 38.18], [1.37, 11.04, 36.65], [-0.07, 11.8, 35.26], [1.37, 11.04, 33.82], [-0.07, 11.8, 32.36], [1.37, 11.03, 30.98], [-0.07, 11.78, 29.54]], "relaxed_positions_A": [[2.17, 6.54, 7.59], [2.16, 4.15, 6.76], [0.0, 3.52, 8.11], [0.0, 0.8, 8.23], [0.0, 14.05, 10.75], [-0.0, 11.4, 10.66], [-2.16, 10.57, 11.94], [-2.16, 7.92, 11.94], [2.16, 7.05, 14.44], [2.16, 4.39, 14.44], [0.0, 3.52, 15.69], [0.0, 0.87, 15.69], [0.0, 14.1, 18.19], [0.0, 11.44, 18.19], [-2.16, 10.57, 19.43], [-2.16, 7.92, 19.43], [2.16, 7.05, 21.93], [2.16, 4.39, 21.93], [-0.0, 3.21, 22.95], [-0.01, 0.66, 23.35], [0.04, 13.49, 27.09], [0.31, 11.45, 25.48], [-1.81, 10.98, 27.05], [-1.7, 7.9, 27.42], [-2.16, 6.54, 7.59], [-2.16, 4.15, 6.76], [0.0, 10.57, 8.11], [0.0, 7.85, 8.23], [0.0, 7.0, 10.75], [-0.0, 4.35, 10.66], [2.16, 10.57, 11.94], [2.16, 7.92, 11.94], [-2.16, 7.05, 14.44], [-2.16, 4.39, 14.44], [0.0, 10.57, 15.69], [0.0, 7.92, 15.69], [0.0, 7.05, 18.19], [0.0, 4.39, 18.19], [2.16, 10.57, 19.43], [2.16, 7.92, 19.43], [-2.16, 7.05, 21.93], [-2.16, 4.39, 21.93], [-0.01, 10.57, 23.04], [-0.01, 7.92, 23.23], [0.01, 6.6, 25.45], [0.28, 4.06, 25.51], [-1.91, 3.74, 27.03], [1.61, 7.89, 27.41], [-0.06, 4.08, 39.37], [-1.5, 4.82, 38.23], [-0.07, 4.02, 36.7], [-1.51, 4.77, 35.31], [-0.07, 4.02, 33.86], [-1.54, 4.78, 32.42], [-0.06, 4.05, 31.01], [-1.47, 4.78, 29.59], [-2.95, 8.78, 39.37], [-0.06, 2.47, 38.23], [-2.95, 8.72, 36.7], [-0.07, 2.43, 35.31], [-2.96, 8.71, 33.88], [-0.07, 2.43, 32.41], [-2.93, 8.72, 30.99], [-0.06, 2.43, 29.6], [-1.51, 6.43, 39.37], [-2.95, 7.17, 38.23], [-1.51, 6.37, 36.7], [-2.95, 7.12, 35.31], [-1.51, 6.36, 33.89], [-2.95, 7.13, 32.43], [-1.52, 6.38, 31.06], [-2.95, 7.12, 29.52], [1.38, 6.43, 39.37], [-0.06, 7.17, 38.23], [1.38, 6.37, 36.7], [-0.07, 7.12, 35.31], [1.38, 6.36, 33.88], [-0.05, 7.14, 32.36], [1.39, 6.38, 31.04], [-0.04, 7.16, 29.23], [-1.51, 11.13, 39.37], [1.38, 4.82, 38.23], [-1.51, 11.07, 36.7], [1.38, 4.77, 35.31], [-1.5, 11.05, 33.87], [1.4, 4.79, 32.42], [-1.5, 11.06, 31.0], [1.34, 4.75, 29.57], [-0.06, 8.78, 39.37], [-1.5, 9.52, 38.23], [-0.07, 8.72, 36.7], [-1.51, 9.47, 35.31], [-0.06, 8.71, 33.88], [-1.47, 9.46, 32.4], [-0.06, 8.66, 30.89], [-1.53, 9.48, 29.48], [2.82, 8.78, 39.37], [1.38, 9.52, 38.23], [2.82, 8.72, 36.7], [1.38, 9.47, 35.31], [2.82, 8.71, 33.88], [1.33, 9.47, 32.39], [2.79, 8.72, 30.98], [1.42, 9.49, 29.47], [-0.06, 13.48, 39.37], [2.82, 7.17, 38.23], [-0.07, 13.42, 36.7], [2.82, 7.12, 35.31], [-0.07, 13.4, 33.89], [2.81, 7.14, 32.43], [-0.06, 13.44, 31.01], [2.83, 7.12, 29.51], [1.38, 11.13, 39.37], [-0.06, 11.87, 38.23], [1.38, 11.07, 36.7], [-0.07, 11.82, 35.31], [1.36, 11.05, 33.87], [-0.07, 11.84, 32.4], [1.35, 11.06, 30.99], [-0.09, 11.79, 29.53]], "largest_force_eV_per_A": 0.041}, "notes_on_the_results": {"warnings": ["The Fermi level has reached r²SCAN's own conduction band, whose carriers hold it back, so the barriers are less sure. The edges are read just behind the relaxed atoms.", "The joined cell has rearranged, moving an atom of Cd in CdSe by 1.5 Å, and another search could end elsewhere."]}, "run_times": ["structure search with the learned potential PET-MAD and D3 (120 atoms): 155 s on 16 vCPUs (Intel Xeon).", "r²SCAN+rVV10 potentials and edges of a bulk crystal in our DFT code (4 atoms): 6 s on 16 vCPUs (AMD EPYC).", "HSE06 band edges of a bulk crystal in our DFT code (4 atoms): 26 s on 16 vCPUs (Intel Xeon).", "r²SCAN+rVV10 relaxation of a slab in our DFT code, 5 runs (48 to 120 atoms): 28 to 448 s each on 16 vCPUs (AMD EPYC, Intel Xeon).", "r²SCAN+rVV10 single point of a slab in our DFT code, 5 runs (48 to 120 atoms): 47 to 372 s each on 16 vCPUs (AMD EPYC, Intel Xeon)."]}